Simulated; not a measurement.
{"reaction": "Ir(Me-amd)(CO) + CH4 → IrH(Me-amd)(CH3)(CO)", "what": "Oxidative addition in the gas: the metal inserts into the C–H bond of CH4.", "abbreviations": {"Me-amd": "N,N'-dimethylacetamidinate, C4H9N2"}, "about": "One reaction of two uncharged molecules in the gas. The first is a precursor for atomic layer or chemical vapour deposition, a fragment of one or the product of its earlier exchanges, and the other a co-reactant, etchant, by-product or radical that it may meet. Such reactions run where doses overlap, and are only analogues of those on a surface. The reaction was listed by rule, so the same pair may react faster in another way, and its molecules may never have been made. Each is taken as a monomer, though some, such as BH3 and many of Al's, dimerise. Formulas show which atoms are joined, and no multiple bonds.", "method": {"program": "PySCF 2.15.1, in Gaussian basis sets with density fitting. Elements beyond Kr have scalar-relativistic core potentials, and lighter ones no relativity.", "search": "The learned potential OrbMol-v2 searched each molecule's shapes, conformers and spins. It sought the path from random guesses with the bonds half made, and by drawing the free molecules together, and followed each saddle down on both sides. Isomers of one complex are taken to interconvert freely.", "structures": "The lowest few forms of each molecule and the lowest path's saddles were relaxed in ωB97X-D3(BJ), in def2-TZVP with def2-SVP on C and H. So were that path's intermediates, and the reactants' complex and the deepest one where the potential binds them by over 34 kJ/mol, in one whole spin. That functional also gave the harmonic vibrations (by finite differences), the dipoles, the Mayer bond orders and the Hirshfeld charges, whose free atoms are spherical, spin-restricted Hartree–Fock ones.", "energies": "Single points on those structures in def2-TZVPD, with no counterpoise correction. ωB97M-V is the main method, and each molecule has the spin that is lowest in it. Open shells are unrestricted, and so is a singlet saddle, pair's complex or molecule with a partly filled d shell, where ωB97X-D3(BJ) finds that lower. Those states were tested for stability only in that functional, from which the others start. The d⁰ molecules of Cr, Ru and Os were tested too, unless a doubt says otherwise, but are taken as open shells only where all four functionals prefer that by 8 kJ/mol or more, since exact exchange favours it. Other singlet molecules are restricted and untested. r²SCAN has no exact exchange, and usually puts barriers too low. Spin–orbit coupling is left out, but for the levels of free O, OH and halogen atoms, which are from separate first-order PBE0 runs in our DFT code.", "thermal_terms": "Ideal gases at 1 bar, of rigid rotors with unscaled harmonic vibrations, each in one conformer. The entropy of modes under about 100 cm⁻¹ is damped by Grimme's formula. All the methods share these terms.", "rates": "Transition-state theory from the free reactants over each saddle, with Eckart's tunnelling. That is in series with their meeting, as hard spheres 5 Å across, and with the products' parting, by detailed balance with such a meeting (or for a single product, with its falling apart at kT/h). They're forward rates, in the limit of high pressure, with any complex in a steady state. An error of 10 kJ/mol changes one eightfold at 300 °C. The shared entropies' error can be tenfold too, and isn't in the spread."}, "known_errors": ["Against measurements on small molecules, ωB97M-V missed three of our five marks. Its reaction enthalpies are off by 7 kJ/mol on average (8%) in 27 cases with no transition metal, which passed, and by 20 (24%) in 14 with one, which missed. Its 16 rates of abstraction are off threefold on average, which passed. Its 12 other rates are off twentyfold, and their changes between like cases by 106%, which missed. The worst are its only two of transition metals: Ti(NMe2)4 with NH3 is ten million times too slow, for no known reason, and Fe(CO)4 with H2, which changes spin, 20,000 times too fast. Its 20 activation energies are off by 7 kJ/mol (42%), which missed. In that order CCSD(T), which lacks that Ti case, is off by 6%, 16%, elevenfold, eightfold and 21%. Four more cases have no calculated rate. Nearly all the rates are of silanes and germanes, and none is of Mo, W, Ru, Rh or Ir, nor of an exchange between centres, a silylation, an addition to an oxo or a transfer of O.", "In 47 random cases with a rate, most of them small, a separate search from other random starts gave one over ten times higher in 1 (2%), by 300,000 times, and over ten times lower in 2.", "DFT refines only the potential's lowest saddle for a stage, unless that fails. "], "molecules": {"Ir(Me-amd)(CO)": {"spin": "singlet", "charges_e": ["Ir +0.06"], "dipole_D": 4.71, "symmetry_number": 1}, "CH4": {"spin": "singlet", "reacting_bonds": ["C–H 1.10 Å, order 1.00"], "dipole_D": 0.0, "symmetry_number": 12}, "IrH(Me-amd)(CH3)(CO)": {"spin": "singlet", "reacting_bonds": ["Ir–C 2.08 Å, order 0.97", "Ir–H 1.54 Å, order 0.94"], "charges_e": ["Ir +0.20"], "dipole_D": 4.44, "symmetry_number": 1}}, "the_parted_bond_in_the_product": "C–H 2.18 Å, order 0.07", "reaction_enthalpy_at_298_K_kJ_mol": {"ωB97M-V": -95.9, "PW6B95-D3(BJ)": -82.7, "PBE0-D3(BJ)": -98.5, "r²SCAN-D4": -104.3, "range": "21.6 kJ/mol, 23% of their mean size", "signs": "agree"}, "of_which_zero_point_kJ_mol": 1.4, "reaction_entropy_at_298_K_J_mol_K": -139.5, "ωB97M-V_reaction_free_energy_at_1_bar_kJ_mol": {"100 °C": -43.5, "200 °C": -29.1, "300 °C": -15.0, "400 °C": -1.0}, "paths": [{"whole_spin": "singlet", "tries": 280, "path": "The lowest found. A lower one may exist.", "another_search": "Those tries were in two searches, of which the other found no path.", "stages": [{"no_barrier": "On the potential the free reactants can fall together into an intermediate with both the old and the new bonds with no barrier. ωB97X-D3(BJ) single points at 18 places on that approach, from +5 to -78 kJ/mol over those molecules in their lowest spins, show none over 4 kJ/mol, though one between two of them wouldn't show, and that functional and basis tend to bind more than ωB97M-V does."}, {"saddle_between": "an intermediate with both the old and the new bonds and the product, by descents on the potential, whose saddle is like this one", "imaginary_mode_cm-1": "625i", "enthalpy_over_the_free_reactants_at_298_K_kJ_mol": {"ωB97M-V": -67.2, "PW6B95-D3(BJ)": -59.2, "PBE0-D3(BJ)": -75.1, "r²SCAN-D4": -77.0, "range": "17.8 kJ/mol, 26% of their mean size", "signs": "agree"}, "of_which_zero_point_kJ_mol": -1.2, "entropy_at_298_K_J_mol_K": -145.2, "parting": ["C–H 1.40 Å, order 0.44"], "forming": ["Ir–C 2.19 Å, order 0.60", "Ir–H 1.61 Å, order 0.62"], "charge_on_the_first_reactants_atoms_e": -0.04, "structure_Å": "Ir 0.00 0.00 0.00; C -0.35 -3.19 -0.92; H -0.78 -3.66 -1.82; H 0.56 -3.76 -0.64; H -1.08 -3.32 -0.11; N -0.09 -1.79 -1.11; C 0.62 -1.27 -2.10; C 1.22 -2.02 -3.25; H 2.32 -2.04 -3.14; H 0.99 -1.52 -4.20; H 0.85 -3.06 -3.29; N 0.75 0.04 -1.92; C 1.63 0.89 -2.69; H 2.70 0.76 -2.41; H 1.37 1.94 -2.52; H 1.54 0.70 -3.77; C 0.25 1.70 0.62; O 0.42 2.78 0.99; C -1.38 -0.57 1.61; H -1.46 0.02 2.52; H 0.02 -0.52 1.52; H -2.24 -0.35 0.97; H -1.41 -1.64 1.88"}], "lowest_complexes_found": [{"what": "an intermediate with both the old and the new bonds", "enthalpy_over_the_free_reactants_at_298_K_kJ_mol": {"ωB97M-V": -69.7, "PW6B95-D3(BJ)": -64.8, "PBE0-D3(BJ)": -74.9, "r²SCAN-D4": -72.9, "range": "10.1 kJ/mol, 14% of their mean size", "signs": "agree"}, "entropy_at_298_K_J_mol_K": -138.3, "parting": ["C–H 1.17 Å, order 0.76"], "forming": ["Ir–C 2.38 Å, order 0.29", "Ir–H 1.79 Å, order 0.30"], "charge_on_the_first_reactants_atoms_e": -0.1}]}], "rates": {"°C": [100, 200, 300, 400], "log10_rate_constant_cm3_per_molecule_and_s": {"ωB97M-V": [-9.2, -9.2, -9.2, -9.2], "PW6B95-D3(BJ)": [-9.2, -9.2, -9.2, -9.4], "PBE0-D3(BJ)": [-9.2, -9.2, -9.2, -9.1], "r²SCAN-D4": [-9.2, -9.2, -9.2, -9.1], "range": [0.0, 0.0, 0.0, 0.3]}, "ωB97M-V_log10_chance_per_collision": [0.0, 0.0, 0.0, -0.1], "ωB97M-V_limited_at_300_°C_by": "the reactants' meeting, so this is only a ceiling, and the need to line up can make the real rate far lower", "ωB97M-V_tunnelling_factor_at_the_highest_saddle": [1.0, 1.0, 1.0, 1.0]}, "doubts": ["A single product has to lose its energy in collisions, so at a reactor's low pressure the rate can be far lower, or the product may fall apart in another way.", "Some of these results are doubtful; see the notes after them."], "notes_on_the_results": {"doubts": ["Its highest saddle lies below the free reactants in electronic energy, where transition-state theory overstates the rate."]}, "run_times": ["search over shapes, conformers and spins, with the learned potential OrbMol-v2, 3 runs (5 to 23 atoms): 9 to 189 s each on 4 vCPUs (AMD EPYC, Intel Xeon).", "ωB97X-D3(BJ) relaxations and vibrations, and single points in four functionals, in PySCF, 2 runs (18 to 23 atoms): 2,534 to 4,281 s each on 8 vCPUs (AMD EPYC).", "ωB97X-D3(BJ) relaxations and vibrations, and single points in four functionals, in PySCF (5 atoms): 15 s on 4 vCPUs (AMD EPYC).", "search for a reaction's path, with the learned potential OrbMol-v2, 2 runs (23 atoms): 1,381 to 1,513 s each on 16 vCPUs (AMD EPYC).", "ωB97X-D3(BJ) single points along a path, in PySCF (23 atoms): 646 s on 8 vCPUs (AMD EPYC).", "ωB97X-D3(BJ) saddle search and vibrations, and single points in four functionals, in PySCF (23 atoms): 2,174 s on 8 vCPUs (AMD EPYC).", "ωB97X-D3(BJ) relaxation of a complex, its vibrations, and single points in four functionals, in PySCF (23 atoms): 3,157 s on 8 vCPUs (AMD EPYC)."]}